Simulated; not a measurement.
{"series": "Pairs of La on a site of Hf with a defect on a site of O in monoclinic HfO2, at the charge -2", "what_changes": "the partner", "about": "These values are gathered from the members' own records, and the series may have further members that aren't given here. A pair of members is compared in the methods that have both. The methods disagree on it if two put it in opposite orders, each by more than any stated margin, and it's otherwise too close to tell if one is within that margin. Signs are counted likewise. A percentage is null where the mean size is within the margin. Agreement between methods doesn't show that they're right.", "quantities": [{"quantity": "the relaxation volume with the Fermi level tied to the valence band's edge, in Å³", "methods_and_checks": ["Plane-wave PAW DFT, from supercells' stresses, with each method on its own lattice. Against measurements, and as a share of their mean size, HSE06 missed the volumes of 12 dopants in Si, Ge, GaAs and diamond by 20% on average, the pressure shifts of 16 levels in Si, Ge, GaAs and InP by 19%, and the traceless dipoles of 6 defects in Si and diamond by 26%, with every clear sign right. Most of those levels' shifts are largely the band's own. No other host was checked, and so no oxide or nitride."], "members": [{"member": "C on a site of O", "HSE06": 20.6, "DD-r²SCAN": 22.3, "r²SCAN": 21.8}, {"member": "F on a site of O", "HSE06": 14.2, "DD-r²SCAN": 16.6, "r²SCAN": 16.6}], "agreement": {"margin": 0.7, "all methods": {"on_each_member's_sign": {"agree": 2, "disagree": 0}, "on_each_pair's_order": {"agree": 1, "disagree": 0}}, "DD-r²SCAN against HSE06": {"on_each_member's_sign": {"agree": 2, "disagree": 0}, "on_each_pair's_order": {"agree": 1, "disagree": 0}, "mean_difference": 2.05, "mean_absolute_difference_as_percent_of_the_mean_size": 11.8, "mean_absolute_difference_in_changes_between_members_as_percent_of_their_mean_size": 10.9}, "r²SCAN against HSE06": {"on_each_member's_sign": {"agree": 2, "disagree": 0}, "on_each_pair's_order": {"agree": 1, "disagree": 0}, "mean_difference": 1.8, "mean_absolute_difference_as_percent_of_the_mean_size": 10.3, "mean_absolute_difference_in_changes_between_members_as_percent_of_their_mean_size": 18.8}}}]}